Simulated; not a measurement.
{"material": "amorphous Ge₁₃Si₁₃As₇Se₆₇", "family": "chalcogenide glasses", "design": {"Ge": 13, "As": 7, "Sb": 0, "Si": 13, "Ga": 0, "chalcogens": {"Se": 100}}, "nominal_atomic_percent": {"Ge": 13, "Si": 13, "As": 7, "Se": 67.0}, "method": "One small cell of this glass, which a learned potential quenched from the melt. r²SCAN-D3 in the DFT code relaxed the atoms without spin, in a cell whose volume the potential had set, and HSE06 was run on the result. A gap lies between a cell's highest filled and lowest empty levels at Γ. The gap without tail states leaves about four orbitals per hundred atoms out of each band. The formation energy is from the elements' crystals, with no correction. The quench is many orders of magnitude faster than any real melt's, and the glass has no hydrogen or pores, so a deposited film may be denser or lighter. This composition may crystallise or unmix when it is really melted. In tests r²SCAN-D3 lowered the potential's resting cells by 20 to 75 meV/atom, so the potential's structures are approximate.", "check_against_measurements": "None of these values has been checked against measurements.", "atoms_in_the_cell": {"As": 6, "Ge": 11, "Se": 55, "Si": 11}, "shows_crystalline_order": false, "formation_energy_ev_per_atom": -0.254, "r2scan_gap_ev": 1.462, "r2scan_gap_without_tail_states_ev": 2.033, "hse06_gap_ev": 2.069, "hse06_gap_without_tail_states_ev": 2.658, "relaxation": {"converged": true, "steps": 8, "energy_change_ev": -1.113, "largest_force_left_ev_per_angstrom": 0.059}, "structure_from_the_learned_potential": {"cubic_cell_side_angstrom": 13.992, "positions_angstrom": {"As": [[8.893, 11.667, 3.171], [6.343, 5.4, 6.288], [4.565, 12.882, 6.52], [0.54, 12.002, 8.043], [11.384, 1.386, 0.299], [6.039, 13.197, 4.512]], "Ge": [[11.119, 9.967, 4.752], [5.515, 8.513, 13.668], [0.908, 13.429, 0.064], [2.424, 10.02, 6.01], [4.578, 7.723, 4.696], [5.836, 2.233, 6.267], [10.228, 7.157, 9.423], [5.355, 2.528, 12.156], [13.089, 4.058, 12.86], [5.721, 9.23, 7.739], [8.089, 13.313, 0.115]], "Se": [[9.107, 13.695, 11.994], [5.612, 6.706, 2.784], [9.516, 7.734, 7.199], [2.484, 5.886, 0.023], [0.077, 8.603, 12.723], [11.91, 2.179, 12.081], [3.437, 9.637, 8.148], [6.206, 9.284, 5.437], [13.664, 5.533, 2.588], [2.517, 8.64, 4.076], [7.533, 0.651, 5.724], [13.024, 8.966, 3.724], [4.066, 6.194, 6.417], [12.585, 7.545, 9.526], [3.341, 9.451, 0.158], [9.443, 8.751, 11.016], [6.345, 7.406, 9.175], [7.156, 10.834, 8.732], [11.691, 5.979, 13.081], [5.809, 12.662, 0.245], [0.233, 9.908, 6.897], [0.81, 11.156, 10.275], [10.388, 6.115, 3.518], [10.86, 9.658, 7.109], [6.415, 10.122, 12.144], [5.717, 0.656, 10.765], [12.964, 6.164, 6.234], [9.45, 4.315, 6.518], [12.156, 2.792, 4.555], [9.625, 11.684, 0.883], [5.844, 3.836, 4.511], [2.725, 12.198, 5.143], [9.429, 5.061, 10.234], [7.607, 3.266, 12.255], [12.842, 12.407, 13.196], [1.43, 0.492, 11.886], [13.595, 1.412, 1.402], [6.528, 8.677, 1.835], [4.539, 0.64, 3.289], [10.983, 12.263, 4.24], [0.716, 3.261, 0.456], [6.18, 3.759, 8.048], [12.164, 12.354, 8.133], [3.169, 7.556, 10.942], [3.846, 3.933, 10.97], [12.218, 3.284, 8.348], [6.028, 6.275, 12.94], [7.893, 1.2, 1.552], [4.325, 2.191, 0.276], [10.521, 3.5, 1.173], [8.972, 1.487, 8.991], [12.283, 13.965, 9.862], [3.798, 1.132, 6.783], [0.483, 4.943, 11.146], [9.206, 9.287, 3.589]], "Si": [[11.733, 4.204, 6.328], [12.482, 6.795, 4.086], [7.874, 1.366, 11.026], [2.213, 7.901, 12.969], [13.207, 6.784, 11.593], [13.85, 12.987, 11.255], [5.689, 0.676, 1.322], [11.729, 4.341, 2.905], [9.949, 3.548, 8.621], [3.923, 5.819, 12.228], [7.331, 9.152, 10.269]]}}, "structure_relaxed_by_dft": {"cubic_cell_side_angstrom": 13.992, "positions_angstrom": {"As": [[8.851, 11.405, 2.996], [6.505, 5.517, 5.88], [4.499, 13.02, 6.368], [0.536, 12.177, 8.138], [11.591, 1.165, 0.684], [6.099, 13.248, 4.498]], "Ge": [[10.997, 9.895, 4.801], [5.408, 8.646, 13.543], [1.221, 13.231, 0.242], [2.223, 10.301, 5.868], [4.563, 8.014, 4.527], [5.992, 2.331, 6.118], [10.111, 7.238, 9.457], [5.479, 2.483, 12.09], [13.027, 3.931, 12.94], [5.512, 9.472, 7.639], [8.03, 13.014, 13.943]], "Se": [[9.119, 13.442, 11.873], [5.652, 7.033, 2.641], [9.44, 7.805, 7.24], [2.62, 5.708, 0.017], [13.96, 8.427, 12.979], [11.818, 1.946, 12.448], [3.2, 9.782, 7.963], [6.113, 9.623, 5.379], [13.839, 5.507, 2.804], [2.364, 8.738, 4.088], [7.61, 0.628, 5.734], [12.937, 8.895, 3.824], [4.221, 6.291, 6.075], [12.364, 7.857, 9.895], [3.207, 9.292, 0.219], [9.098, 8.703, 11.073], [6.064, 7.562, 8.962], [6.992, 10.981, 8.716], [11.535, 5.754, 13.274], [5.675, 12.656, 0.116], [0.007, 10.328, 6.692], [0.502, 10.996, 10.258], [10.505, 5.856, 3.725], [10.526, 9.904, 7.141], [5.88, 10.222, 11.836], [5.773, 0.636, 10.653], [12.981, 6.222, 6.459], [9.57, 4.297, 6.56], [12.481, 2.722, 4.865], [9.39, 11.218, 0.65], [6.123, 3.77, 4.242], [2.761, 12.37, 4.866], [9.222, 5.16, 10.208], [7.774, 3.052, 12.334], [13.099, 12.186, 13.437], [1.629, 0.237, 12.037], [13.852, 1.351, 1.525], [6.646, 8.894, 1.583], [4.707, 0.798, 3.238], [10.929, 12.135, 4.07], [0.774, 3.288, 0.478], [6.345, 3.989, 7.757], [12.241, 12.839, 8.116], [2.956, 7.411, 10.929], [4.088, 3.941, 10.852], [12.252, 3.355, 8.535], [6.047, 6.444, 12.834], [8.051, 0.841, 1.498], [4.52, 2.27, 0.242], [10.716, 3.279, 1.545], [9.116, 1.51, 9.037], [12.545, 0.149, 10.06], [3.926, 1.332, 6.728], [0.245, 4.905, 11.175], [9.215, 9.065, 3.491]], "Si": [[11.863, 4.224, 6.477], [12.566, 6.715, 4.267], [7.962, 1.224, 10.993], [2.089, 7.72, 13.016], [12.969, 6.711, 11.774], [13.924, 12.852, 11.432], [5.782, 0.633, 1.256], [11.995, 4.183, 3.174], [9.981, 3.626, 8.693], [3.979, 5.783, 12.156], [7.091, 9.209, 10.184]]}}, "run_times": ["a learned potential's quench at 0.5 K/ps in LAMMPS, 4 melts to a run, 4 runs (400 atoms): 4,997 to 6,865 s each on 4 vCPUs (AMD EPYC).", "a learned potential's quench of 6 small cells in LAMMPS (79 atoms): 202 s on 4 vCPUs (AMD EPYC).", "r²SCAN-D3 relaxation, 6 runs (79 to 83 atoms): 117 to 340 s each on 16 vCPUs (AMD EPYC, Intel Xeon).", "r²SCAN-D3 single point, 6 runs (79 to 83 atoms): 11 to 34 s each on 16 vCPUs (AMD EPYC, Intel Xeon).", "HSE06 single point, 6 runs (79 to 83 atoms): 31 to 62 s each on 16 vCPUs (AMD EPYC, Intel Xeon)."]}